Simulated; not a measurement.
{"subject": "Diffusion of Cu's own atoms along the Σ11 (332)[1-10] symmetric tilt boundary of Cu (fcc)", "series": ["Solutes and the host's own atoms diffusing along the Σ11 (332)[1-10] symmetric tilt boundary of Cu (fcc), in which the moving element changes", "Diffusion of the host's own atoms along grain boundaries of Cu (fcc), in which the boundary changes", "Diffusion of the host's own atoms along the Σ11 (332)[1-10] symmetric tilt boundary of metals, in which the host changes"], "method": "Plane-wave PAW r²SCAN, at a cutoff of 450 eV, with no spin–orbit coupling, zero-point energy, tunnelling or entropy. The periodic cell has 248 sites and one defect, 10.1 Å from its images. Its size is fixed, as are the atoms at its second boundary, 12.1 Å away. The perfect crystal's cell has 108 sites, and meshes that are about as dense. A learned potential proposed the defect's forms and the hops between them, some of several atoms at once, within about 4.5 Å of the boundary. An optimiser of ours then relaxed on r²SCAN's forces the forms that might be lowest, and the forms and saddles of the lowest routes, aiming at 0.03 eV/Å, on 4 k-points and with a Gaussian smearing of 0.25 eV. Those runs had no spin. Hops in which atoms pass from site to site in a ring round the cell were left out. Each relaxed hop was traced from end to end, in steps that move no atom by more than about 1 Å, so a short one may have no points but its ends and its top. No frequencies were calculated. Each energy is a single point on 21 k-points, with a search for lower electronic states, extrapolated from a smearing of 0.15 eV. There the program solves a few k-points and interpolates to the rest, and the search's trials take a coarser mesh. The other methods are such single points on r²SCAN's deciding structures, on 21 k-points, scaled to their own volume of Cu: PBEsol (360 eV, lengths × 0.9964) and RPBE (360 eV, lengths × 1.0269). Lengths, charges and moments are r²SCAN's. A route is a chain of hops that carries the defect on without end, at least partly along the named direction, and its migration barrier is its highest point over that defect's lowest form. An activation energy adds the cost of forming that defect, with the host's atoms taken from or given to the perfect crystal.", "known_errors": "In random cases without a gap, a second search, twice as hard and on another potential, changed the easiest direction's value by 0.03 eV on average (2% of the mean value), and by over 0.1 eV in 4 of 32, and the other direction's by 0.02 eV on average (1% of the mean value), and by over 0.1 eV in 3 of 32. In tests, mostly of metals' grain boundaries, a new search in a cell of about twice the area changed the easiest direction's value by 0.15 eV on average (8% of the mean value), and by over 0.1 eV in 7 of 12, and the other direction's by 0.13 eV on average (6% of the mean value), and by over 0.1 eV in 3 of 11. One ordered boundary or interface at 0 K isn't a real one, which is more disordered and has many routes.", "lab_check": "This sort missed its lab check, of activation energies in metals. Differences between guests in one metal were off by 0.41 eV, or 148% of their measured size. Differences between metals' self-diffusion were off by 0.50 eV, or 54% of their measured size. Most guests' measurements are of the triple product, which includes segregation, and were compared with the route's top over the guest in the perfect crystal. The median of three of our higher-energy boundaries stood for a polycrystal. Each was taken in its easiest direction, though a real polycrystal needs the harder ones too.", "clean_boundary": {"method": "r²SCAN", "crystal": "fcc", "sigma": 11, "disorientation_deg": 50.48, "energy_J_m2": 0.771, "excess_volume_A": 0.24, "work_of_separation_J_m2": 2.65, "roomiest_hole_radius_A": 2.02, "roomiest_hole_radius_in_the_bulk_A": 1.79, "repeat_in_coincidence_cells": 1, "found_by": "A search of 1,352 trials on interatomic potentials, ranked by the learned PET-MAD, varied the grains' slide, the boundary's number of atoms and its repeat, at the crystal's composition. r²SCAN relaxed the lowest candidates, and this is the lowest of those that ended soundly, or the simplest that ties with it."}, "in_the_perfect_crystal": [{"defect": "the Cu vacancy", "searched": {"PET-MAD": {"starts": 5, "forms": 1, "paths": 1}, "r²SCAN": {"forms": 1, "paths": 1}}, "forms": [{"form": "A", "emptiest_Cu_site_before_it_was_emptied": {"neighbours_A": {"Cu": [2.53, 2.53, 2.53, 2.53, 2.53, 2.53, 2.53, 2.53, 2.53, 2.53, 2.53, 2.53]}, "next_atom_beyond_those_A": 3.58, "Voronoi_volume_A3": 11.4}, "nearest_atom_to_that_site_now_A": 2.5, "over_the_lowest_form_eV": {"r²SCAN": 0.0}}], "formation_energy_eV": {"r²SCAN": 1.16, "PBEsol": 1.26, "RPBE": 1.01}, "main_hops": [{"hop": 1, "between_forms": ["A", "A"], "atoms_that_move_A": [["Cu", 2.47]], "Cu_at_the_top": {"neighbours_A": {"Cu": [2.34, 2.34, 2.34, 2.34, 2.71, 2.72, 2.72, 2.72]}, "next_atom_beyond_those_A": 3.31, "Voronoi_volume_A3": 14.4, "Bader_charge_e": 0.08}, "top_over_its_two_ends_eV": {"r²SCAN": [0.8, 0.8]}, "top_over_the_lowest_form_eV": {"r²SCAN": 0.8}}], "lowest_route_in_any_direction": {"hops_in_a_repeat": 1, "repeat_A": 2.53, "highest_hop": 1, "migration_barrier_eV": {"r²SCAN": 0.8, "PBEsol": 0.81, "RPBE": 0.69}}}, {"defect": "the Cu interstitial", "searched": {"PET-MAD": {"starts": 36, "forms": 2, "paths": 381}, "r²SCAN": {"forms": 1, "paths": 1, "further_tops_looked_at": 4}}, "forms": [{"form": "A", "Cu_atom_farthest_off_a_site": {"neighbours_A": {"Cu": [2.1, 2.23, 2.23, 2.23, 2.23, 2.5, 2.64, 2.64, 2.64, 2.64]}, "next_atom_beyond_those_A": 3.61, "Voronoi_volume_A3": 10.1, "from_the_nearest_Cu_site_A": 1.05, "Bader_charge_e": -0.12}, "host_atoms_well_off_their_sites": 2, "over_the_lowest_form_eV": {"r²SCAN": 0.0}}], "formation_energy_eV": {"r²SCAN": 3.5, "PBEsol": 3.62, "RPBE": 3.05}, "main_hops": [{"hop": 1, "between_forms": ["A", "A"], "atoms_that_move_A": [["Cu", 1.7], ["Cu", 1.7], ["Cu", 1.02], ["Cu", 1.01]], "Cu_at_the_top": {"neighbours_A": {"Cu": [2.13, 2.14, 2.21, 2.21, 2.32, 2.32, 2.59, 2.59]}, "next_atom_beyond_those_A": 3.11, "Voronoi_volume_A3": 10.1, "Bader_charge_e": -0.12}, "top_over_its_two_ends_eV": {"r²SCAN": [0.13, 0.13]}, "top_over_the_lowest_form_eV": {"r²SCAN": 0.13}}], "lowest_route_in_any_direction": {"hops_in_a_repeat": 2, "repeat_A": 7.15, "highest_hop": 1, "migration_barrier_eV": {"r²SCAN": 0.13, "PBEsol": 0.14, "RPBE": 0.12}}}], "at_the_boundary": [{"defect": "the Cu vacancy", "searched": {"PET-MAD": {"starts": 43, "forms": 10, "paths": 37}, "r²SCAN": {"forms": 9, "paths": 3, "further_tops_looked_at": 1}}, "forms": [{"form": "A", "emptiest_Cu_site_before_it_was_emptied": {"height_A": 0.59, "neighbours_A": {"Cu": [2.35, 2.4, 2.42, 2.42, 2.46, 2.46, 2.51, 2.51, 2.53, 2.53]}, "next_atom_beyond_those_A": 3.18, "Voronoi_volume_A3": 11.5}, "nearest_atom_to_that_site_now_A": 1.62, "host_atoms_well_off_their_sites": 1, "over_the_lowest_form_eV": {"r²SCAN": 0.0}}, {"form": "B", "emptiest_Cu_site_before_it_was_emptied": {"height_A": 2.36, "neighbours_A": {"Cu": [2.42, 2.42, 2.44, 2.44, 2.51, 2.51, 2.52, 2.53, 2.53, 2.58, 2.58]}, "next_atom_beyond_those_A": 3.3, "Voronoi_volume_A3": 11.5}, "nearest_atom_to_that_site_now_A": 2.3, "over_the_lowest_form_eV": {"r²SCAN": 0.36}}, {"form": "C", "emptiest_Cu_site_before_it_was_emptied": {"height_A": 4.19, "neighbours_A": {"Cu": [2.44, 2.44, 2.46, 2.46, 2.49, 2.49, 2.53, 2.53, 2.53, 2.53, 2.58, 2.86]}, "next_atom_beyond_those_A": 3.42, "Voronoi_volume_A3": 11.3}, "nearest_atom_to_that_site_now_A": 2.3, "over_the_lowest_form_eV": {"r²SCAN": 0.38}}, {"form": "D", "emptiest_Cu_site_before_it_was_emptied": {"height_A": 2.7, "neighbours_A": {"Cu": [2.4, 2.48, 2.51, 2.51, 2.53, 2.53, 2.54, 2.54, 2.58, 2.58, 2.61, 2.61]}, "next_atom_beyond_those_A": 3.49, "Voronoi_volume_A3": 11.5}, "nearest_atom_to_that_site_now_A": 2.2, "over_the_lowest_form_eV": {"r²SCAN": 0.42}}, {"form": "E", "emptiest_Cu_site_before_it_was_emptied": {"height_A": 2.99, "neighbours_A": {"Cu": [2.49, 2.49, 2.5, 2.51, 2.51, 2.53, 2.53, 2.53, 2.53, 2.56, 2.56, 2.6]}, "next_atom_beyond_those_A": 3.56, "Voronoi_volume_A3": 11.4}, "nearest_atom_to_that_site_now_A": 2.4, "over_the_lowest_form_eV": {"r²SCAN": 0.5}}, {"form": "F", "emptiest_Cu_site_before_it_was_emptied": {"height_A": 1.41, "neighbours_A": {"Cu": [2.46, 2.46, 2.46, 2.51, 2.51, 2.53, 2.53, 2.56, 2.58, 2.58, 2.65, 2.65]}, "next_atom_beyond_those_A": 3.53, "Voronoi_volume_A3": 11.5}, "nearest_atom_to_that_site_now_A": 2.33, "over_the_lowest_form_eV": {"r²SCAN": 0.53}}, {"form": "G", "emptiest_Cu_site_before_it_was_emptied": {"height_A": 3.58, "neighbours_A": {"Cu": [2.46, 2.49, 2.49, 2.53, 2.53, 2.57, 2.57, 2.58, 2.58, 2.65, 2.66, 2.66]}, "next_atom_beyond_those_A": 3.3, "Voronoi_volume_A3": 11.9}, "nearest_atom_to_that_site_now_A": 2.37, "over_the_lowest_form_eV": {"r²SCAN": 0.54}}, {"form": "H", "emptiest_Cu_site_before_it_was_emptied": {"height_A": 0.65, "neighbours_A": {"Cu": [2.49, 2.49, 2.51, 2.51, 2.53, 2.53, 2.56, 2.59, 2.59, 2.6, 2.61, 2.61]}, "next_atom_beyond_those_A": 3.6, "Voronoi_volume_A3": 11.8}, "nearest_atom_to_that_site_now_A": 2.42, "over_the_lowest_form_eV": {"r²SCAN": 0.55}}], "formation_energy_eV": {"r²SCAN": 0.63, "PBEsol": 0.66, "RPBE": 0.52}, "main_hops": [{"hop": 1, "between_forms": ["A", "B"], "atoms_that_move_A": [["Cu", 2.17], ["Cu", 0.85]], "Cu_at_the_top": {"height_A": 1.05, "neighbours_A": {"Cu": [2.31, 2.38, 2.39, 2.45, 2.55, 2.7, 2.79, 2.88]}, "next_atom_beyond_those_A": 2.94, "Voronoi_volume_A3": 14.2, "Bader_charge_e": 0.06}, "top_over_its_two_ends_eV": {"r²SCAN": [0.52, 0.16]}, "top_over_the_lowest_form_eV": {"r²SCAN": 0.52}}, {"hop": 2, "between_forms": ["A", "H"], "atoms_that_move_A": [["Cu", 2.36], ["Cu", 1.59]], "Cu_at_the_top": {"height_A": 0.62, "neighbours_A": {"Cu": [2.37, 2.37, 2.46, 2.46, 2.53, 2.71, 2.92]}, "next_atom_beyond_those_A": 3.0, "Voronoi_volume_A3": 14.9, "Bader_charge_e": 0.07}, "top_over_its_two_ends_eV": {"r²SCAN": [0.8, 0.25]}, "top_over_the_lowest_form_eV": {"r²SCAN": 0.8}}, {"hop": 3, "between_forms": ["A", "H"], "atoms_that_move_A": [["Cu", 2.39], ["Cu", 0.81]], "Cu_at_the_top": {"height_A": 0.59, "neighbours_A": {"Cu": [2.31, 2.32, 2.35, 2.38, 2.55, 2.6, 2.61, 2.76, 2.77]}, "next_atom_beyond_those_A": 3.12, "Voronoi_volume_A3": 13.3, "Bader_charge_e": 0.03}, "top_over_its_two_ends_eV": {"r²SCAN": [0.83, 0.28]}, "top_over_the_lowest_form_eV": {"r²SCAN": 0.83}}], "lowest_route_along_[1-10]": {"hops_in_a_repeat": 2, "repeat_A": {"[1-10]": 2.53, "[11-3]": 0.0}, "highest_hop": 1, "migration_barrier_eV": {"r²SCAN": 0.52, "PBEsol": 0.54, "RPBE": 0.46}}, "lowest_route_along_[11-3]": {"hops_in_a_repeat": 4, "repeat_A": {"[1-10]": 5.06, "[11-3]": 11.86}, "highest_hop": 3, "migration_barrier_eV": {"r²SCAN": 0.83, "PBEsol": 0.85, "RPBE": 0.71}}}, {"defect": "the Cu interstitial", "searched": {"PET-MAD": {"starts": 108, "forms": 5, "paths": 54}, "r²SCAN": {"forms": 4, "paths": 2, "further_tops_looked_at": 9}}, "forms": [{"form": "A", "Cu_atom_farthest_off_a_site": {"height_A": 0.48, "neighbours_A": {"Cu": [2.27, 2.29, 2.29, 2.3, 2.31, 2.32, 2.38, 2.39]}, "next_atom_beyond_those_A": 3.22, "Voronoi_volume_A3": 10.8, "from_the_nearest_Cu_site_A": 1.98, "Bader_charge_e": -0.11}, "host_atoms_well_off_their_sites": 1, "over_the_lowest_form_eV": {"r²SCAN": 0.0}}, {"form": "B", "Cu_atom_farthest_off_a_site": {"height_A": 1.18, "neighbours_A": {"Cu": [2.33, 2.33, 2.36, 2.36, 2.51, 2.57, 2.57, 2.57, 2.57]}, "next_atom_beyond_those_A": 3.2, "Voronoi_volume_A3": 12.3, "from_the_nearest_Cu_site_A": 1.33, "Bader_charge_e": 0.0}, "host_atoms_well_off_their_sites": 3, "over_the_lowest_form_eV": {"r²SCAN": 0.38}}, {"form": "C", "Cu_atom_farthest_off_a_site": {"height_A": 0.48, "neighbours_A": {"Cu": [2.29, 2.29, 2.32, 2.32, 2.34, 2.37, 2.42, 2.44, 2.5]}, "next_atom_beyond_those_A": 3.17, "Voronoi_volume_A3": 10.7, "from_the_nearest_Cu_site_A": 1.97, "Bader_charge_e": -0.08}, "host_atoms_well_off_their_sites": 3, "over_the_lowest_form_eV": {"r²SCAN": 1.06}}, {"form": "D", "Cu_atom_farthest_off_a_site": {"height_A": 2.02, "neighbours_A": {"Cu": [2.15, 2.26, 2.27, 2.3, 2.3, 2.38, 2.38, 2.63, 2.66, 2.81]}, "next_atom_beyond_those_A": 3.46, "Voronoi_volume_A3": 10.3, "from_the_nearest_Cu_site_A": 1.17, "Bader_charge_e": -0.1}, "host_atoms_well_off_their_sites": 2, "over_the_lowest_form_eV": {"r²SCAN": 1.82}}], "formation_energy_eV": {"r²SCAN": 0.76, "PBEsol": 0.8, "RPBE": 0.68}, "main_hops": [{"hop": 1, "between_forms": ["A", "B"], "atoms_that_move_A": [["Cu", 1.33], ["Cu", 1.18]], "Cu_at_the_top": {"height_A": 0.24, "neighbours_A": {"Cu": [2.27, 2.31, 2.35, 2.39, 2.45, 2.57, 2.72, 2.82, 2.86]}, "next_atom_beyond_those_A": 2.91, "Voronoi_volume_A3": 12.4, "Bader_charge_e": 0.01}, "top_over_its_two_ends_eV": {"r²SCAN": [0.4, 0.02]}, "top_over_the_lowest_form_eV": {"r²SCAN": 0.4}}, {"hop": 2, "between_forms": ["A", "A"], "atoms_that_move_A": [["Cu", 2.38], ["Cu", 2.3], ["Cu", 2.13]], "Cu_at_the_top": {"height_A": 0.59, "neighbours_A": {"Cu": [2.34, 2.35, 2.36, 2.37, 2.38, 2.43, 2.66, 2.67, 2.69]}, "next_atom_beyond_those_A": 3.03, "Voronoi_volume_A3": 11.9, "Bader_charge_e": -0.01}, "top_over_its_two_ends_eV": {"r²SCAN": [1.24, 1.24]}, "top_over_the_lowest_form_eV": {"r²SCAN": 1.24}}], "lowest_route_along_[1-10]": {"hops_in_a_repeat": 2, "repeat_A": {"[1-10]": 5.06, "[11-3]": 0.0}, "highest_hop": 1, "migration_barrier_eV": {"r²SCAN": 0.4, "PBEsol": 0.38, "RPBE": 0.34}}, "lowest_route_along_[11-3]": {"hops_in_a_repeat": 2, "repeat_A": {"[1-10]": 5.06, "[11-3]": 11.86}, "highest_hop": 2, "migration_barrier_eV": {"r²SCAN": 1.24, "PBEsol": 1.29, "RPBE": 1.08}}}], "result": {"in the perfect crystal": {"carried_in_r²SCAN_by": "the Cu vacancy", "activation_energy_eV": {"r²SCAN": 1.96, "PBEsol": 2.07, "RPBE": 1.69}}, "along [1-10]": {"carried_in_r²SCAN_by": "the Cu vacancy", "activation_energy_eV": {"r²SCAN": 1.15, "PBEsol": 1.19, "RPBE": 0.98}}, "along [11-3]": {"carried_in_r²SCAN_by": "the Cu vacancy", "activation_energy_eV": {"r²SCAN": 1.45, "PBEsol": 1.51, "RPBE": 1.23}}, "easiest_direction_less_the_perfect_crystal_eV": {"r²SCAN": -0.81, "PBEsol": -0.88, "RPBE": -0.71}, "agreement": "The methods agree on the sign. In r²SCAN, PBEsol and RPBE the activation energy is lower along the boundary. They span 0.17 eV, or 19% of the largest.", "log10_rates": {"about": "The common logarithm of (kT/h) exp(−E/kT), per second, with that activation energy as E. The prefactor is assumed, and entropies and correlation are left out, so it may be off by a few powers of ten.", "at_100_C": {"easiest direction": {"r²SCAN": -2.6, "PBEsol": -3.2, "RPBE": -0.3, "spread": 2.9}, "perfect crystal": {"r²SCAN": -13.6, "PBEsol": -15.1, "RPBE": -9.9, "spread": 5.2}}, "at_400_C": {"easiest direction": {"r²SCAN": 4.5, "PBEsol": 4.2, "RPBE": 5.8, "spread": 1.6}, "perfect crystal": {"r²SCAN": -1.5, "PBEsol": -2.4, "RPBE": 0.5, "spread": 2.9}}}}, "structures": {"of": "the Cu vacancy, at the boundary, relaxed in r²SCAN", "cell_A": [[10.1135, 0.0, 0.0], [5.0567, 11.8591, 0.0], [0.0, 0.0, 24.1077]], "boundary_at_z_A": 12.05, "symbols": "Cu Cu Cu Cu Cu Cu Cu Cu Cu Cu Cu Cu Cu Cu Cu Cu Cu Cu Cu Cu Cu Cu Cu Cu Cu Cu Cu Cu Cu Cu Cu Cu Cu Cu Cu Cu Cu Cu Cu Cu Cu Cu Cu Cu Cu Cu Cu Cu Cu Cu Cu Cu Cu Cu Cu Cu Cu Cu Cu Cu Cu Cu Cu Cu Cu Cu Cu Cu Cu Cu Cu Cu Cu Cu Cu Cu Cu Cu Cu Cu Cu Cu Cu Cu Cu Cu Cu Cu Cu Cu Cu Cu Cu Cu Cu Cu Cu Cu Cu Cu Cu Cu Cu Cu Cu Cu Cu Cu Cu Cu Cu Cu Cu Cu Cu Cu Cu Cu Cu Cu Cu Cu Cu Cu Cu Cu Cu Cu Cu Cu Cu Cu Cu Cu Cu Cu Cu Cu Cu Cu Cu Cu Cu Cu Cu Cu Cu Cu Cu Cu Cu Cu Cu Cu Cu Cu Cu Cu Cu Cu Cu Cu Cu Cu Cu Cu Cu Cu Cu Cu Cu Cu Cu Cu Cu Cu Cu Cu Cu Cu Cu Cu Cu Cu Cu Cu Cu Cu Cu Cu Cu Cu Cu Cu Cu Cu Cu Cu Cu Cu Cu Cu Cu Cu Cu Cu Cu Cu Cu Cu Cu Cu Cu Cu Cu Cu Cu Cu Cu Cu Cu Cu Cu Cu Cu Cu Cu Cu Cu Cu Cu Cu Cu Cu Cu Cu Cu Cu Cu Cu Cu Cu Cu Cu Cu Cu Cu", "lowest_form_A": [[1.26, 0.14, 0.59], [0.0, 2.31, 0.65], [1.26, 4.42, 1.07], [0.0, 6.72, 1.41], [1.26, 8.96, 1.5], [1.26, 3.03, 22.61], [0.0, 0.79, 22.69], [1.26, 10.34, 23.04], [0.0, 8.24, 23.46], [1.26, 6.07, 23.52], [3.79, 0.14, 0.59], [2.53, 2.31, 0.65], [3.79, 4.42, 1.07], [2.53, 6.72, 1.41], [3.79, 8.96, 1.5], [3.79, 3.03, 22.61], [2.53, 0.79, 22.69], [3.79, 10.34, 23.04], [2.53, 8.24, 23.46], [3.79, 6.07, 23.52], [6.32, 0.14, 0.59], [5.06, 2.31, 0.65], [6.32, 4.42, 1.07], [5.06, 6.72, 1.41], [6.32, 8.96, 1.5], [6.32, 3.03, 22.61], [5.06, 0.79, 22.69], [6.32, 10.34, 23.04], [5.06, 8.24, 23.46], [6.32, 6.07, 23.52], [8.85, 0.14, 0.59], [7.58, 2.31, 0.65], [8.85, 4.42, 1.07], [7.58, 6.72, 1.41], [8.85, 8.96, 1.5], [8.85, 3.03, 22.61], [7.58, 0.79, 22.69], [8.85, 10.34, 23.04], [7.58, 8.24, 23.46], [8.85, 6.07, 23.52], [-0.0, 10.95, 2.37], [1.26, 1.33, 2.7], [0.0, 3.47, 3.0], [1.26, 5.67, 3.32], [0.0, 7.89, 3.59], [1.26, 9.94, 4.2], [0.0, 0.25, 4.61], [1.26, 2.44, 4.94], [-0.0, 4.62, 5.24], [1.26, 6.8, 5.56], [0.0, 8.9, 6.06], [1.26, 11.04, 6.51], [0.0, 1.38, 6.85], [1.26, 3.57, 7.19], [0.01, 5.73, 7.51], [1.26, 7.87, 7.94], [-0.01, 9.96, 8.44], [1.26, 0.31, 8.76], [0.0, 2.52, 9.1], [1.26, 4.69, 9.5], [0.04, 6.85, 9.84], [1.26, 8.93, 10.44], [-0.01, 11.11, 10.62], [1.26, 1.52, 11.01], [0.01, 3.64, 11.43], [1.26, 11.68, 12.63], [0.03, 9.48, 12.66], [1.26, 7.16, 12.32], [0.03, 5.14, 13.42], [1.26, 2.89, 13.55], [-0.0, 0.89, 14.4], [1.26, 10.53, 14.73], [0.03, 8.37, 14.96], [1.26, 6.2, 15.28], [0.0, 3.97, 15.6], [1.26, 1.91, 16.22], [0.0, 11.62, 16.65], [1.26, 9.43, 16.93], [0.0, 7.26, 17.23], [1.26, 5.07, 17.54], [0.0, 2.96, 18.07], [1.26, 0.84, 18.57], [0.0, 10.51, 18.88], [1.26, 8.33, 19.17], [0.0, 6.15, 19.47], [1.26, 4.0, 19.91], [0.0, 1.95, 20.52], [1.26, 11.57, 20.8], [0.0, 9.38, 21.11], [1.26, 7.23, 21.4], [0.0, 5.02, 21.74], [2.53, 10.95, 2.37], [3.79, 1.32, 2.69], [2.53, 3.47, 3.0], [3.79, 5.66, 3.31], [2.53, 7.89, 3.59], [3.79, 9.94, 4.21], [2.52, 0.25, 4.61], [3.79, 2.43, 4.92], [2.53, 4.62, 5.24], [3.79, 6.8, 5.55], [2.53, 8.9, 6.06], [3.8, 11.04, 6.52], [2.52, 1.38, 6.85], [3.79, 3.55, 7.15], [2.52, 5.73, 7.51], [3.78, 7.86, 7.93], [2.53, 9.96, 8.44], [3.78, 0.32, 8.75], [2.52, 2.52, 9.1], [3.78, 4.64, 9.37], [2.48, 6.85, 9.84], [3.79, 8.86, 10.52], [2.53, 11.11, 10.62], [3.78, 1.52, 11.0], [2.51, 3.63, 11.43], [3.77, 5.75, 11.48], [3.78, 11.67, 12.64], [2.5, 9.48, 12.66], [3.77, 7.42, 13.1], [2.49, 5.14, 13.42], [3.79, 2.89, 13.55], [2.53, 0.88, 14.4], [3.78, 10.51, 14.73], [2.5, 8.36, 14.96], [3.78, 6.19, 15.33], [2.53, 3.97, 15.61], [3.79, 1.91, 16.22], [2.53, 11.62, 16.65], [3.79, 9.43, 16.95], [2.52, 7.26, 17.23], [3.79, 5.07, 17.56], [2.53, 2.96, 18.07], [3.79, 0.84, 18.57], [2.53, 10.51, 18.88], [3.79, 8.33, 19.17], [2.53, 6.15, 19.47], [3.79, 4.0, 19.91], [2.53, 1.95, 20.52], [3.79, 11.58, 20.8], [2.53, 9.38, 21.11], [3.79, 7.23, 21.4], [2.53, 5.02, 21.74], [5.06, 10.95, 2.38], [6.32, 1.32, 2.69], [5.06, 3.46, 2.99], [6.32, 5.66, 3.3], [5.05, 7.89, 3.59], [6.32, 9.94, 4.21], [5.05, 0.25, 4.61], [6.32, 2.43, 4.92], [5.06, 4.61, 5.22], [6.32, 6.8, 5.54], [5.05, 8.9, 6.06], [6.32, 11.03, 6.53], [5.06, 1.36, 6.84], [6.32, 3.54, 7.14], [5.06, 5.72, 7.46], [6.32, 7.86, 7.91], [5.06, 9.94, 8.46], [6.32, 0.31, 8.74], [5.05, 2.49, 9.08], [6.32, 4.63, 9.36], [5.04, 6.84, 9.73], [6.32, 8.85, 10.53], [5.06, 11.09, 10.63], [6.32, 1.52, 11.0], [5.05, 3.61, 11.41], [6.32, 5.76, 11.48], [6.32, 11.68, 12.64], [5.05, 9.51, 12.68], [6.32, 7.43, 13.12], [5.05, 5.13, 13.47], [6.32, 2.89, 13.56], [5.06, 0.9, 14.4], [6.32, 10.52, 14.73], [5.05, 8.38, 15.02], [6.32, 6.19, 15.35], [5.06, 3.96, 15.64], [6.32, 1.9, 16.23], [5.06, 11.61, 16.65], [6.32, 9.43, 16.96], [5.05, 7.25, 17.26], [6.32, 5.06, 17.58], [5.06, 2.95, 18.08], [6.32, 0.84, 18.58], [5.06, 10.51, 18.88], [6.32, 8.33, 19.18], [5.06, 6.15, 19.49], [6.32, 4.0, 19.92], [5.06, 1.94, 20.52], [6.32, 11.58, 20.8], [5.06, 9.38, 21.12], [6.32, 7.23, 21.41], [5.06, 5.01, 21.74], [7.58, 10.95, 2.38], [8.85, 1.32, 2.69], [7.58, 3.46, 2.99], [8.85, 5.66, 3.31], [7.59, 7.89, 3.59], [8.85, 9.94, 4.21], [7.59, 0.25, 4.61], [8.85, 2.43, 4.92], [7.58, 4.61, 5.22], [8.85, 6.8, 5.55], [7.59, 8.9, 6.06], [8.84, 11.04, 6.52], [7.59, 1.36, 6.84], [8.85, 3.55, 7.15], [7.59, 5.72, 7.46], [8.86, 7.86, 7.94], [7.58, 9.94, 8.46], [8.86, 0.32, 8.75], [7.59, 2.49, 9.08], [8.85, 4.64, 9.37], [7.59, 6.84, 9.73], [8.85, 8.86, 10.52], [7.58, 11.09, 10.63], [8.85, 1.52, 11.0], [7.59, 3.61, 11.41], [8.86, 5.75, 11.48], [8.86, 11.67, 12.64], [7.59, 9.52, 12.68], [8.88, 7.42, 13.1], [7.59, 5.13, 13.47], [8.85, 2.89, 13.55], [7.58, 0.9, 14.4], [8.86, 10.51, 14.73], [7.6, 8.38, 15.02], [8.86, 6.19, 15.33], [7.58, 3.96, 15.64], [8.85, 1.91, 16.22], [7.59, 11.61, 16.65], [8.86, 9.43, 16.95], [7.59, 7.25, 17.26], [8.85, 5.07, 17.56], [7.58, 2.95, 18.08], [8.85, 0.84, 18.57], [7.59, 10.51, 18.88], [8.85, 8.33, 19.17], [7.59, 6.15, 19.49], [8.85, 4.0, 19.91], [7.59, 1.94, 20.52], [8.85, 11.58, 20.8], [7.59, 9.38, 21.12], [8.85, 7.23, 21.4], [7.59, 5.01, 21.74]], "top_of_the_easiest_route_A": [[1.26, 0.14, 0.59], [0.0, 2.31, 0.65], [1.26, 4.42, 1.07], [0.0, 6.72, 1.41], [1.26, 8.96, 1.5], [1.26, 3.03, 22.61], [0.0, 0.79, 22.69], [1.26, 10.34, 23.04], [0.0, 8.24, 23.46], [1.26, 6.07, 23.52], [3.79, 0.14, 0.59], [2.53, 2.31, 0.65], [3.79, 4.42, 1.07], [2.53, 6.72, 1.41], [3.79, 8.96, 1.5], [3.79, 3.03, 22.61], [2.53, 0.79, 22.69], [3.79, 10.34, 23.04], [2.53, 8.24, 23.46], [3.79, 6.07, 23.52], [6.32, 0.14, 0.59], [5.06, 2.31, 0.65], [6.32, 4.42, 1.07], [5.06, 6.72, 1.41], [6.32, 8.96, 1.5], [6.32, 3.03, 22.61], [5.06, 0.79, 22.69], [6.32, 10.34, 23.04], [5.06, 8.24, 23.46], [6.32, 6.07, 23.52], [8.85, 0.14, 0.59], [7.58, 2.31, 0.65], [8.85, 4.42, 1.07], [7.58, 6.72, 1.41], [8.85, 8.96, 1.5], [8.85, 3.03, 22.61], [7.58, 0.79, 22.69], [8.85, 10.34, 23.04], [7.58, 8.24, 23.46], [8.85, 6.07, 23.52], [-0.0, 10.94, 2.37], [1.26, 1.31, 2.7], [-0.0, 3.46, 3.0], [1.26, 5.66, 3.31], [-0.0, 7.89, 3.59], [1.25, 9.94, 4.21], [-0.0, 0.24, 4.63], [1.26, 2.42, 4.93], [-0.0, 4.61, 5.23], [1.26, 6.8, 5.55], [-0.01, 8.9, 6.08], [1.26, 11.03, 6.53], [-0.0, 1.36, 6.86], [1.26, 3.55, 7.16], [0.0, 5.73, 7.49], [1.22, 7.85, 7.95], [-0.01, 9.93, 8.47], [1.26, 0.3, 8.78], [-0.01, 2.53, 9.09], [1.27, 4.7, 9.41], [0.58, 6.43, 11.0], [1.28, 8.84, 10.52], [-0.0, 11.06, 10.64], [1.2, 1.56, 11.01], [-0.05, 3.74, 11.37], [1.29, 11.72, 12.64], [0.06, 9.54, 12.68], [1.38, 7.4, 13.03], [-0.01, 5.2, 13.34], [1.23, 2.9, 13.5], [0.01, 0.92, 14.4], [1.29, 10.56, 14.74], [0.04, 8.4, 15.0], [1.25, 6.21, 15.31], [0.0, 3.99, 15.55], [1.27, 1.93, 16.23], [0.01, 11.63, 16.66], [1.28, 9.45, 16.95], [0.0, 7.26, 17.24], [1.27, 5.07, 17.54], [0.01, 2.97, 18.07], [1.27, 0.86, 18.58], [0.01, 10.52, 18.89], [1.26, 8.34, 19.18], [0.0, 6.16, 19.47], [1.27, 4.01, 19.91], [0.0, 1.96, 20.52], [1.27, 11.58, 20.81], [0.0, 9.38, 21.12], [1.27, 7.23, 21.4], [0.0, 5.02, 21.74], [2.52, 10.95, 2.37], [3.79, 1.31, 2.7], [2.52, 3.46, 2.99], [3.79, 5.66, 3.3], [2.52, 7.89, 3.58], [3.78, 9.94, 4.2], [2.52, 0.24, 4.62], [3.79, 2.42, 4.92], [2.52, 4.61, 5.22], [3.79, 6.8, 5.52], [2.51, 8.9, 6.05], [3.79, 11.02, 6.55], [2.52, 1.36, 6.85], [3.79, 3.54, 7.14], [2.52, 5.72, 7.45], [3.78, 7.88, 7.86], [2.52, 9.93, 8.47], [3.79, 0.3, 8.76], [2.51, 2.51, 9.08], [3.78, 4.64, 9.36], [2.52, 6.87, 9.68], [3.8, 8.86, 10.55], [2.53, 11.09, 10.64], [3.73, 1.52, 10.99], [2.45, 3.65, 11.4], [3.63, 5.8, 11.46], [3.81, 11.71, 12.64], [2.58, 9.54, 12.69], [3.88, 7.44, 13.11], [2.46, 5.13, 13.43], [3.76, 2.89, 13.53], [2.53, 0.92, 14.41], [3.82, 10.55, 14.74], [2.55, 8.4, 15.01], [3.77, 6.21, 15.34], [2.53, 3.98, 15.6], [3.8, 1.92, 16.24], [2.55, 11.63, 16.66], [3.8, 9.45, 16.96], [2.52, 7.27, 17.25], [3.79, 5.07, 17.56], [2.53, 2.97, 18.07], [3.8, 0.85, 18.58], [2.53, 10.52, 18.89], [3.79, 8.34, 19.18], [2.53, 6.16, 19.48], [3.8, 4.01, 19.91], [2.53, 1.96, 20.53], [3.8, 11.58, 20.81], [2.53, 9.38, 21.12], [3.79, 7.24, 21.41], [2.53, 5.02, 21.74], [5.06, 10.95, 2.38], [6.32, 1.31, 2.7], [5.05, 3.46, 2.99], [6.32, 5.66, 3.3], [5.05, 7.9, 3.57], [6.32, 9.94, 4.21], [5.05, 0.24, 4.61], [6.32, 2.42, 4.92], [5.05, 4.6, 5.21], [6.32, 6.8, 5.52], [5.05, 8.91, 6.03], [6.32, 11.02, 6.56], [5.05, 1.35, 6.84], [6.31, 3.53, 7.14], [5.05, 5.72, 7.44], [6.31, 7.87, 7.86], [5.05, 9.92, 8.48], [6.32, 0.3, 8.76], [5.04, 2.5, 9.07], [6.31, 4.64, 9.36], [5.0, 6.87, 9.68], [6.33, 8.84, 10.56], [5.06, 11.09, 10.64], [6.26, 1.51, 10.98], [4.97, 3.61, 11.4], [6.13, 5.78, 11.46], [6.35, 11.72, 12.64], [5.11, 9.55, 12.7], [6.41, 7.44, 13.11], [4.98, 5.13, 13.47], [6.29, 2.89, 13.55], [5.06, 0.92, 14.42], [6.35, 10.55, 14.74], [5.09, 8.41, 15.03], [6.3, 6.21, 15.35], [5.06, 3.97, 15.63], [6.33, 1.92, 16.24], [5.07, 11.63, 16.66], [6.34, 9.45, 16.96], [5.05, 7.27, 17.26], [6.32, 5.08, 17.57], [5.06, 2.96, 18.08], [6.33, 0.85, 18.59], [5.06, 10.52, 18.89], [6.32, 8.34, 19.18], [5.06, 6.16, 19.49], [6.32, 4.0, 19.92], [5.06, 1.95, 20.53], [6.32, 11.58, 20.8], [5.06, 9.38, 21.12], [6.32, 7.24, 21.41], [5.06, 5.02, 21.74], [7.58, 10.95, 2.37], [8.85, 1.31, 2.7], [7.58, 3.46, 2.99], [8.85, 5.66, 3.31], [7.59, 7.89, 3.59], [8.85, 9.94, 4.21], [7.58, 0.24, 4.62], [8.85, 2.42, 4.93], [7.58, 4.6, 5.21], [8.85, 6.8, 5.55], [7.59, 8.9, 6.06], [8.84, 11.03, 6.54], [7.58, 1.36, 6.85], [8.84, 3.55, 7.15], [7.58, 5.72, 7.44], [8.87, 7.83, 7.97], [7.59, 9.9, 8.49], [8.85, 0.31, 8.77], [7.57, 2.5, 9.08], [8.86, 4.69, 9.36], [7.5, 6.84, 9.68], [8.9, 8.72, 10.55], [7.6, 11.06, 10.64], [8.82, 1.55, 11.01], [7.49, 3.6, 11.4], [8.53, 5.77, 11.47], [8.88, 11.71, 12.64], [7.64, 9.54, 12.68], [8.95, 7.45, 13.06], [7.5, 5.11, 13.49], [8.83, 2.92, 13.51], [7.6, 0.93, 14.41], [8.88, 10.55, 14.74], [7.63, 8.4, 15.02], [8.85, 6.2, 15.3], [7.58, 3.97, 15.64], [8.86, 1.93, 16.23], [7.6, 11.63, 16.66], [8.87, 9.44, 16.96], [7.59, 7.26, 17.25], [8.86, 5.07, 17.54], [7.59, 2.96, 18.08], [8.86, 0.86, 18.58], [7.59, 10.52, 18.89], [8.85, 8.33, 19.18], [7.59, 6.16, 19.48], [8.85, 4.01, 19.91], [7.59, 1.95, 20.53], [8.85, 11.58, 20.81], [7.59, 9.38, 21.12], [8.85, 7.23, 21.4], [7.59, 5.02, 21.74]]}, "run_times": ["search for forms and paths on the learned potential PET-MAD, 2 runs (247 to 249 atoms): 987 to 2,682 s each on 16 vCPUs (AMD EPYC).", "r²SCAN relaxations of forms, paths and saddles in the DFT code, 16 runs (247 to 249 atoms): 248 to 3,569 s each on 16 vCPUs (AMD EPYC, AMD EPYC 9755, Intel Xeon, Intel Xeon 6975P-C).", "search for forms and paths on the learned potential PET-MAD, 13 runs (107 to 249 atoms): 2 to 1,938 s each on 8 vCPUs (AMD EPYC, Intel Xeon).", "r²SCAN single point, with a search for lower electronic states, in the DFT code, 17 runs (247 to 249 atoms): 1,052 to 3,804 s each on 32 vCPUs (AMD EPYC, AMD EPYC 9755, Intel Xeon).", "PBEsol stresses of the perfect crystal, for its lattice, in the DFT code (1 atoms): 4 s on 16 vCPUs (AMD EPYC).", "PBEsol single point, with a search for lower electronic states, in the DFT code, 7 runs (247 to 249 atoms): 37 to 52 s each on one H100.", "RPBE stresses of the perfect crystal, for its lattice, in the DFT code (1 atoms): 5 s on 16 vCPUs (AMD EPYC).", "RPBE single point, with a search for lower electronic states, in the DFT code, 7 runs (247 to 249 atoms): 41 to 53 s each on one H100.", "r²SCAN single point, with a search for lower electronic states, in the DFT code, 4 runs (107 to 248 atoms): 30 to 76 s each on one H200.", "PBEsol single point, with a search for lower electronic states, in the DFT code (248 atoms): 39 s on one H200.", "RPBE single point, with a search for lower electronic states, in the DFT code (248 atoms): 40 s on one H200.", "r²SCAN relaxations of forms, paths and saddles in the DFT code, 5 runs (107 to 109 atoms): 63 to 643 s each on 8 vCPUs (AMD EPYC).", "PBEsol single point, with a search for lower electronic states, in the DFT code, 5 runs (107 to 109 atoms): 311 to 353 s each on 8 vCPUs (AMD EPYC).", "RPBE single point, with a search for lower electronic states, in the DFT code, 5 runs (107 to 109 atoms): 325 to 378 s each on 8 vCPUs (AMD EPYC).", "r²SCAN single point, with a search for lower electronic states, in the DFT code (109 atoms): 38 s on one H100.", "r²SCAN single point, with a search for lower electronic states, in the DFT code (108 atoms): 371 s on 16 vCPUs (AMD EPYC)."]}